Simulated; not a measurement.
{"series": "Selective deposition: HfCp(NMe₂)₃ [(cyclopentadienyl)tris(dimethylamido)hafnium] on a layer of aniline on each surface", "what_changes": "the surface", "about": "These values are gathered from the members' own records, and the series may have further members that aren't given here. A pair of members is compared in the methods that have both. The methods disagree on it if two put it in opposite orders, each by more than any stated margin, and it's otherwise too close to tell if one is within that margin. Signs are counted likewise. A percentage is null where the mean size is within the margin. Agreement between methods doesn't show that they're right.", "quantities": [{"quantity": "the whole precursor's adsorption energy on the full layer, in eV", "methods_and_checks": ["Plane-wave PAW DFT on slabs in the DFT code. Learned potentials proposed the structures, r²SCAN+rVV10 converged them, and any other method is a single point on those. Energies have no zero-point terms. Each member has the fastest of its searched reactions, by transition-state theory at 250 °C and 10 Pa, so the sort can change along the series. A product can fall back until its by-product leaves, or until a further step uses it up, which is assumed to take a second. An H atom that splits off an arriving molecule on a metal is assumed not to return. The layer is one packing in a small periodic cell, on an ideal slab, and a missing molecule repeats in every cell. A real layer has a range of gaps, and boundaries and dirt, and can spread aside to make room. A co-reactant can also change it, as by hydrolysing a silane's remaining ligands. So these numbers don't say whether a real film grows. No barrier in a layer has been checked against a measurement. Forty cases on layers were searched again, from another seed and with twice the effort. In r²SCAN+rVV10, 76 bound states moved by 0.06 eV on average (5% of the binding), and three were lower by 0.2 to 0.9 eV. 126 reactions' tops moved by 0.15 eV (13% of their mean distance from the gas's level): 12 were lower by 0.2 to 1.3 eV, and 14 higher by 0.2 to 1.0. So the fastest rate at 250 °C moved over a hundredfold on 17 of 75 faces. Both searches share their potentials and their rules for sites, and can miss the same path. These are calculated steps on ideal slabs, and no forecast of whether or where a film grows, even where the methods agree. A rule that we built on such steps called 22 of 50 published cases of selective deposition rightly (44%), where always saying “no selectivity” gets 25."], "members": [{"member": "amorphous HfO₂ with 6.7 OH per nm²", "r²SCAN+rVV10": -0.73, "rev-vdW-DF2": -0.65, "optB88-vdW": -0.96, "HSE06-D3(BJ)": -0.79, "ωB97M-V": -0.85}, {"member": "bare Ru(0001)", "r²SCAN+rVV10": -1.16, "rev-vdW-DF2": -0.94, "optB88-vdW": -1.23}, {"member": "bare W(110)", "r²SCAN+rVV10": -0.97, "rev-vdW-DF2": -0.82, "optB88-vdW": -1.12}]}, {"quantity": "the energy of the fastest reaction's top on the full layer, from the reactants, in eV", "methods_and_checks": ["Plane-wave PAW DFT on slabs in the DFT code. Learned potentials proposed the structures, r²SCAN+rVV10 converged them, and any other method is a single point on those. Energies have no zero-point terms. Each member has the fastest of its searched reactions, by transition-state theory at 250 °C and 10 Pa, so the sort can change along the series. A product can fall back until its by-product leaves, or until a further step uses it up, which is assumed to take a second. An H atom that splits off an arriving molecule on a metal is assumed not to return. The layer is one packing in a small periodic cell, on an ideal slab, and a missing molecule repeats in every cell. A real layer has a range of gaps, and boundaries and dirt, and can spread aside to make room. A co-reactant can also change it, as by hydrolysing a silane's remaining ligands. So these numbers don't say whether a real film grows. No barrier in a layer has been checked against a measurement. Forty cases on layers were searched again, from another seed and with twice the effort. In r²SCAN+rVV10, 76 bound states moved by 0.06 eV on average (5% of the binding), and three were lower by 0.2 to 0.9 eV. 126 reactions' tops moved by 0.15 eV (13% of their mean distance from the gas's level): 12 were lower by 0.2 to 1.3 eV, and 14 higher by 0.2 to 1.0. So the fastest rate at 250 °C moved over a hundredfold on 17 of 75 faces. Both searches share their potentials and their rules for sites, and can miss the same path. These are calculated steps on ideal slabs, and no forecast of whether or where a film grows, even where the methods agree. A rule that we built on such steps called 22 of 50 published cases of selective deposition rightly (44%), where always saying “no selectivity” gets 25."], "members": [{"member": "amorphous HfO₂ with 6.7 OH per nm²", "note": "O–H* + HfCp(NMe₂)₃ → O–Hf(C₅H₅)(NMe₂)₂* + HNMe₂. Somewhere on its path other bonds changed too, or an inhibitor was pushed up.", "r²SCAN+rVV10": 1.67, "rev-vdW-DF2": 1.65, "optB88-vdW": 1.2, "HSE06-D3(BJ)": 1.73, "ωB97M-V": 1.53}, {"member": "bare Ru(0001)", "note": "HfCp(NMe₂)₃ → C₁₁H₂₂HfN₃* + H*, by C–H scission.", "r²SCAN+rVV10": -0.6, "rev-vdW-DF2": -0.23, "optB88-vdW": -0.36}, {"member": "bare W(110)", "note": "HfCp(NMe₂)₃ → C₁₁H₂₂HfN₃* + H*, by C–H scission. Its product has a HfC₁₁H₂₂N₃ with no bond to the face or the layer. Whether that would stay wasn't calculated.", "r²SCAN+rVV10": 0.27, "rev-vdW-DF2": 0.48, "optB88-vdW": 0.27}]}, {"quantity": "the whole precursor's adsorption energy on the layer with one molecule missing, in eV", "methods_and_checks": ["Plane-wave PAW DFT on slabs in the DFT code. Learned potentials proposed the structures, r²SCAN+rVV10 converged them, and any other method is a single point on those. Energies have no zero-point terms. Each member has the fastest of its searched reactions, by transition-state theory at 250 °C and 10 Pa, so the sort can change along the series. A product can fall back until its by-product leaves, or until a further step uses it up, which is assumed to take a second. An H atom that splits off an arriving molecule on a metal is assumed not to return. The layer is one packing in a small periodic cell, on an ideal slab, and a missing molecule repeats in every cell. A real layer has a range of gaps, and boundaries and dirt, and can spread aside to make room. A co-reactant can also change it, as by hydrolysing a silane's remaining ligands. So these numbers don't say whether a real film grows. No barrier in a layer has been checked against a measurement. Forty cases on layers were searched again, from another seed and with twice the effort. In r²SCAN+rVV10, 76 bound states moved by 0.06 eV on average (5% of the binding), and three were lower by 0.2 to 0.9 eV. 126 reactions' tops moved by 0.15 eV (13% of their mean distance from the gas's level): 12 were lower by 0.2 to 1.3 eV, and 14 higher by 0.2 to 1.0. So the fastest rate at 250 °C moved over a hundredfold on 17 of 75 faces. Both searches share their potentials and their rules for sites, and can miss the same path. These are calculated steps on ideal slabs, and no forecast of whether or where a film grows, even where the methods agree. A rule that we built on such steps called 22 of 50 published cases of selective deposition rightly (44%), where always saying “no selectivity” gets 25."], "members": [{"member": "amorphous HfO₂ with 6.7 OH per nm²", "r²SCAN+rVV10": -0.81, "rev-vdW-DF2": -0.72, "optB88-vdW": -1.07, "HSE06-D3(BJ)": -0.9, "ωB97M-V": -0.94}, {"member": "bare Ru(0001)", "r²SCAN+rVV10": -2.56, "rev-vdW-DF2": -1.83, "optB88-vdW": -1.83}, {"member": "bare W(110)", "r²SCAN+rVV10": -1.18, "rev-vdW-DF2": -1.01, "optB88-vdW": -1.27}]}, {"quantity": "the energy of the fastest reaction's top on the layer with one molecule missing, from the reactants, in eV", "methods_and_checks": ["Plane-wave PAW DFT on slabs in the DFT code. Learned potentials proposed the structures, r²SCAN+rVV10 converged them, and any other method is a single point on those. Energies have no zero-point terms. Each member has the fastest of its searched reactions, by transition-state theory at 250 °C and 10 Pa, so the sort can change along the series. A product can fall back until its by-product leaves, or until a further step uses it up, which is assumed to take a second. An H atom that splits off an arriving molecule on a metal is assumed not to return. The layer is one packing in a small periodic cell, on an ideal slab, and a missing molecule repeats in every cell. A real layer has a range of gaps, and boundaries and dirt, and can spread aside to make room. A co-reactant can also change it, as by hydrolysing a silane's remaining ligands. So these numbers don't say whether a real film grows. No barrier in a layer has been checked against a measurement. Forty cases on layers were searched again, from another seed and with twice the effort. In r²SCAN+rVV10, 76 bound states moved by 0.06 eV on average (5% of the binding), and three were lower by 0.2 to 0.9 eV. 126 reactions' tops moved by 0.15 eV (13% of their mean distance from the gas's level): 12 were lower by 0.2 to 1.3 eV, and 14 higher by 0.2 to 1.0. So the fastest rate at 250 °C moved over a hundredfold on 17 of 75 faces. Both searches share their potentials and their rules for sites, and can miss the same path. These are calculated steps on ideal slabs, and no forecast of whether or where a film grows, even where the methods agree. A rule that we built on such steps called 22 of 50 published cases of selective deposition rightly (44%), where always saying “no selectivity” gets 25."], "members": [{"member": "amorphous HfO₂ with 6.7 OH per nm²", "note": "O–H* + HfCp(NMe₂)₃ → O–Hf(C₅H₅)(NMe₂)₂* + HNMe₂. Somewhere on its path other bonds changed too, or an inhibitor was pushed up.", "r²SCAN+rVV10": 0.74, "rev-vdW-DF2": 0.7, "optB88-vdW": 0.23, "HSE06-D3(BJ)": 0.74, "ωB97M-V": 0.67}, {"member": "bare Ru(0001)", "note": "HfCp(NMe₂)₃ → C₁₁H₂₂HfN₃* + H*, by C–H scission.", "r²SCAN+rVV10": -2.09, "rev-vdW-DF2": -1.37, "optB88-vdW": -1.28}, {"member": "bare W(110)", "note": "HfCp(NMe₂)₃ → C₁₁H₂₂HfN₃* + H*, by C–H scission.", "r²SCAN+rVV10": -1.05, "rev-vdW-DF2": -0.71, "optB88-vdW": -0.75}]}]}